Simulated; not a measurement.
{"material": "I4₁/a HfGeO₄(001) on R-3c InBO₃(10-14)", "family": "junctions of semiconductors and insulators", "design": {"substrate": "InBO3", "film": "HfGeO4", "fit": 1}, "method": "One abrupt interface between two stoichiometric slabs in vacuum, at 0 K, with the film strained to the substrate. Indices are on the axes of each space group's standard setting. Each crystal was relaxed beforehand in r²SCAN+rVV10 in VASP. The learned potential PET-MAD ranked its faces and endings, and with D3 chose the arrangement, and but for magnetic metals and some other magnets set the film's thinning and inner displacements and each slab's far face, which DFT holds as they are. r²SCAN+rVV10 in our DFT code (PAW, 480 eV, dipole correction) relaxed up to 6 Å on each side of the interface, and the same atoms of each slab alone, for up to three pairs of endings. The values are those of the pair with the highest work of separation less the cost of its two cuts, which is the potential's less what the bare slabs gain in DFT. Band edges are those of the unstrained bulk crystals in HSE06, plus any spin–orbit shift from r²SCAN in VASP, lined up by the atoms' potentials in each slab's middle, and followed to the interface along any field there.", "check_against_measurements": {"summary": "The valence offsets were compared with published measurements on 103 pairs, whatever face was measured, and the conduction offsets on 40, many of them derived from measured gaps. They were 0.91 and 0.93 eV off (root mean square). Half of the valence offsets were within 0.38 eV, but 19 missed by over 1 eV, and the worst by 3.9 eV. Sorted afterwards, those with a face that is said to be made neutral by a partly filled plane, or with a warning of a field, did no better than predicting no change, and those with a gap of over 6 eV were about 1.2 eV off. The work and the dipole are unchecked. About a fifth of the library was added after this comparison: most of its magnets, ordered alloys and semimetals, every crystal of over 24 atoms, and those with Pr, Nd or a noble gas.", "properties": {"valence offset": {"bar": "missed, with a mean error in a change of 0.92 eV, against a bar of 0.35 and 1.76 for predicting no change", "least_change_taken_as_resolved": "0.95 eV"}, "conduction offset": {"bar": "missed, with a mean error in a change of 0.70 eV, against a bar of 0.35 and 1.42 for predicting no change", "least_change_taken_as_resolved": "0.95 eV"}}}, "known_limit": "Our DFT code often warns that a k-mesh, which is shifted off Γ, lacks the crystal's symmetry. For 107 bulk crystals with that warning, the HSE06 gaps were within 0.1 eV of VASP's. Its effect on the slabs is untested.", "warnings": ["Nothing tests how far the two crystals would react in time, or whether this interface could be grown. Other faces, endings or oxygen contents can give very different values."], "caution": "Some of these results are doubtful; see the notes after them.", "substrate": {"formula": "InBO3", "space_group": "R-3c", "lattice_lengths_A": [4.84, 4.84, 15.442], "face": "(10-14)", "cells_in_the_ending": 1, "outer_planes_before_relaxing": "O₂, In₂B₂O₂ at 0.8 Å, O₂ at 1.6 Å, O₂ at 2.8 Å", "on_the_relaxed_bare_face": "each element's outermost atom lies at a depth of 0.0 Å for O, 0.7 Å for B and 0.9 Å for In", "hse06_gap_eV": 4.76, "r2scan_rvv10_gap_without_spin_orbit_coupling_eV": 3.6, "spin_orbit_coupling_included": true, "bare_ionisation_energy_eV": 8.5, "bare_electron_affinity_eV": 3.74}, "film": {"formula": "HfGeO4", "space_group": "I4_1/a", "lattice_lengths_A": [4.846, 4.846, 10.453], "face": "(001)", "cells_in_the_ending": 1, "outer_planes_before_relaxing": "O₂, HfGe at 0.9 Å, O₂ at 1.7 Å, O₂ at 2.6 Å", "on_the_relaxed_bare_face": "each element's outermost atom lies at a depth of 0.0 Å for O, 0.7 Å for Ge and 0.9 Å for Hf", "note": "The lattice lengths are the unstrained crystal's, and the bare levels the strained film's.", "hse06_gap_eV": 6.24, "r2scan_rvv10_gap_without_spin_orbit_coupling_eV": 5.04, "spin_orbit_coupling_included": true, "bare_ionisation_energy_eV": 8.91, "bare_electron_affinity_eV": 2.67}, "fit": "3 cells of HfGeO₄(001) on 2 of InBO₃(10-14), with [100] along [1-210], in 73.5 Å² and 266 atoms; the film is strained by +4.5% and −0.1% in the plane and −1.5% along its normal", "values": {"valence_offset_eV": -0.57, "conduction_offset_eV": 0.91, "work_of_separation_J_per_m2": 1.22, "shortest_distance_across_A": 1.95, "interface_dipole_eV": -0.15, "alignment": "straddling (type I), with the lower conduction edge in InBO₃ and the higher valence edge in InBO₃"}, "standard_errors": {}, "definitions": {"valence_offset_eV": "The film's valence edge less the substrate's.", "conduction_offset_eV": "The film's conduction edge less the substrate's.", "work_of_separation_J_per_m2": "The energy to part the interface into two relaxed slabs, with the film still strained.", "shortest_distance_across_A": "The shortest distance between an atom of the substrate and one of the film.", "interface_dipole_eV": "How far joining raises the film's levels against the substrate's, from where a common vacuum level puts them."}, "search": ["the learned potential PET-MAD, with D3's dispersion, relaxed 32 placings, and has a work of separation of 1.09 J/m² for this one", "InBO₃ ends, before relaxing and in one cell of its face, in O₂, In₂B₂O₂ at 0.8 Å, O₂ at 1.6 Å, O₂ at 2.8 Å", "HfGeO₄ ends, before relaxing and in one cell of its face, in O₂, HfGe at 0.9 Å, O₂ at 1.7 Å, O₂ at 2.6 Å"], "other_endings": [], "bonding": "shortest distance across 1.95 Å (Hf–O, the film's atom first); contacts within 1.17 times their covalent radii and 0.7 Å of both atoms' shortest: Hf–O 4.1 per nm² at 1.95–2.24 Å, O–In 5.4 per nm² at 2.00–2.35 Å", "structure": {"cell_A": [[4.84, 0.0, 0.0], [0.0, 15.195, 0.0], [0.0, 0.0, 50.4]], "symbols": "O O In In B B O O O O O O In In B B O O O O O O In In B B O O O O O O In In B B O O O O O O In In B B O O O O O O In In B B O O O O O O In In B B O O O O O O In In B B O O O O O O In In B B O O O O O O In In B B O O O O O O In In B B O O O O O O In In B B O O O O O O In In B B O O O O O O In In B B O O O O O O Hf Ge O O O O Hf Ge O O O O Hf Ge O O O O Hf Ge O O O O Hf Ge O O O O Hf Ge O O O O Hf Ge O O O O Hf Ge O O O O Hf Ge O O O O Hf Ge O O O O Hf Ge O O O O Hf Ge O O O O Hf Ge O O O O Hf Ge O O O O Hf Ge O O O O Hf Ge O O O O Hf Ge O O O O Hf Ge O O O O Hf Ge O O O O Hf Ge O O O O Hf Ge O O", "substrate_atoms": 140, "positions_from_the_learned_potential_A": [[1.65, 5.25, 6.63], [3.19, 1.44, 6.63], [4.78, 0.48, 7.51], [0.05, 4.28, 7.51], [2.48, 2.33, 7.35], [2.36, 6.13, 7.35], [1.08, 2.35, 7.32], [3.75, 6.15, 7.32], [3.12, 3.27, 8.18], [1.71, 7.07, 8.19], [4.14, 0.77, 9.53], [0.69, 4.57, 9.53], [2.44, 3.56, 10.26], [2.4, 7.36, 10.26], [4.84, 5.47, 10.3], [0.0, 1.67, 10.3], [3.46, 5.47, 10.26], [1.37, 1.68, 10.26], [0.68, 6.36, 11.09], [4.16, 2.56, 11.09], [1.73, 3.89, 12.3], [3.11, 0.09, 12.3], [0.0, 6.66, 13.11], [0.0, 2.86, 13.11], [2.42, 0.96, 13.11], [2.42, 4.76, 13.11], [1.04, 0.96, 13.11], [3.8, 4.76, 13.11], [3.11, 1.84, 13.92], [1.73, 5.64, 13.92], [4.15, 6.97, 15.14], [0.69, 3.17, 15.14], [2.42, 2.15, 15.95], [2.42, 5.95, 15.95], [0.0, 4.05, 15.95], [0.0, 0.25, 15.95], [3.46, 4.05, 15.95], [1.38, 0.25, 15.95], [0.69, 4.93, 16.76], [4.15, 1.13, 16.76], [1.73, 2.45, 17.98], [3.11, 6.25, 17.98], [0.0, 5.23, 18.79], [0.0, 1.43, 18.79], [2.42, 7.13, 18.79], [2.42, 3.33, 18.79], [1.04, 7.13, 18.79], [3.8, 3.33, 18.79], [3.11, 0.41, 19.6], [1.73, 4.21, 19.6], [4.19, 5.5, 20.81], [0.69, 1.72, 20.84], [2.4, 0.75, 21.67], [2.46, 4.53, 21.63], [0.02, 2.61, 21.65], [0.03, 6.4, 21.59], [3.49, 2.61, 21.69], [1.41, 6.41, 21.6], [0.74, 3.47, 22.44], [4.19, 7.28, 22.38], [1.7, 1.14, 23.84], [3.26, 4.86, 23.63], [0.08, 3.83, 24.45], [4.76, 0.01, 24.47], [2.59, 5.76, 24.45], [2.42, 2.0, 24.65], [1.21, 5.66, 24.41], [3.81, 1.96, 24.66], [3.23, 6.7, 25.2], [1.83, 3.01, 25.41], [1.65, 12.84, 6.63], [3.19, 9.04, 6.63], [4.78, 8.08, 7.51], [0.05, 11.88, 7.51], [2.48, 9.93, 7.35], [2.36, 13.73, 7.35], [1.08, 9.95, 7.32], [3.75, 13.75, 7.32], [3.12, 10.87, 8.18], [1.71, 14.67, 8.19], [4.14, 8.37, 9.53], [0.69, 12.17, 9.53], [2.44, 11.16, 10.26], [2.4, 14.96, 10.26], [4.84, 13.07, 10.3], [0.0, 9.27, 10.3], [3.46, 13.07, 10.26], [1.37, 9.27, 10.26], [0.68, 13.96, 11.09], [4.16, 10.16, 11.09], [1.73, 11.48, 12.3], [3.11, 7.68, 12.3], [0.0, 14.26, 13.11], [0.0, 10.46, 13.11], [2.42, 8.56, 13.11], [2.42, 12.36, 13.11], [1.04, 8.56, 13.11], [3.8, 12.36, 13.11], [3.11, 9.44, 13.92], [1.73, 13.24, 13.92], [4.15, 14.57, 15.14], [0.69, 10.77, 15.14], [2.42, 9.75, 15.95], [2.42, 13.54, 15.95], [0.0, 11.64, 15.95], [0.0, 7.85, 15.95], [3.46, 11.64, 15.95], [1.38, 7.85, 15.95], [0.69, 12.52, 16.76], [4.15, 8.72, 16.76], [1.73, 10.05, 17.98], [3.11, 13.85, 17.98], [0.0, 12.83, 18.79], [0.0, 9.03, 18.79], [2.42, 14.73, 18.79], [2.42, 10.93, 18.79], [1.04, 14.73, 18.79], [3.8, 10.93, 18.79], [3.11, 8.01, 19.6], [1.73, 11.81, 19.6], [4.14, 13.15, 20.85], [0.69, 9.34, 20.82], [2.45, 8.32, 21.62], [2.39, 12.11, 21.62], [4.82, 10.22, 21.59], [4.82, 14.03, 21.65], [3.45, 10.24, 21.53], [1.36, 14.05, 21.65], [0.64, 11.1, 22.41], [4.11, 14.91, 22.46], [1.76, 8.64, 23.62], [2.89, 12.22, 23.72], [4.71, 11.35, 24.39], [0.17, 7.51, 24.43], [2.23, 13.18, 24.47], [2.66, 9.1, 24.55], [0.87, 13.28, 24.35], [3.94, 9.35, 24.15], [2.96, 14.09, 25.19], [2.25, 9.29, 25.83], [1.75, 4.62, 43.77], [3.83, 7.11, 43.77], [0.37, 5.86, 42.82], [2.79, 8.39, 43.09], [1.52, 7.49, 42.17], [4.06, 4.23, 42.17], [4.11, 6.72, 41.14], [1.47, 5.01, 41.14], [0.37, 8.39, 40.38], [2.79, 5.86, 40.31], [3.63, 4.49, 39.52], [1.95, 7.24, 39.52], [4.37, 7.21, 38.62], [1.21, 4.51, 38.62], [2.79, 8.39, 37.75], [0.37, 5.86, 37.79], [3.9, 5.03, 36.91], [1.68, 6.7, 36.91], [1.68, 4.16, 36.04], [3.9, 7.56, 36.04], [2.79, 5.86, 35.2], [0.37, 8.39, 35.17], [1.21, 7.04, 34.33], [4.37, 4.67, 34.33], [1.95, 4.67, 33.47], [3.63, 7.05, 33.47], [0.37, 5.86, 32.61], [2.79, 8.39, 32.64], [1.45, 7.55, 31.81], [4.12, 4.18, 31.78], [4.01, 6.73, 30.8], [1.53, 5.0, 30.78], [0.33, 8.45, 30.12], [2.8, 5.86, 29.76], [3.66, 4.35, 29.16], [1.6, 7.15, 29.2], [3.71, 6.66, 28.18], [1.34, 4.54, 28.1], [2.35, 8.21, 27.47], [0.11, 5.63, 27.37], [4.08, 4.4, 26.42], [0.88, 7.04, 26.62], [1.75, 14.75, 43.77], [3.83, 2.04, 43.77], [0.37, 0.8, 42.82], [2.79, 3.33, 43.09], [1.52, 2.43, 42.17], [4.06, 14.36, 42.17], [4.11, 1.65, 41.14], [1.47, 15.14, 41.14], [0.37, 3.33, 40.38], [2.79, 0.8, 40.31], [3.63, 14.62, 39.52], [1.95, 2.17, 39.52], [4.37, 2.14, 38.62], [1.21, 14.64, 38.62], [2.79, 3.33, 37.75], [0.37, 0.8, 37.79], [3.9, 15.16, 36.91], [1.68, 1.63, 36.91], [1.68, 14.29, 36.04], [3.9, 2.49, 36.04], [2.79, 0.8, 35.2], [0.37, 3.33, 35.17], [1.21, 1.98, 34.33], [4.37, 14.8, 34.33], [1.95, 14.8, 33.47], [3.63, 1.98, 33.47], [0.37, 0.8, 32.61], [2.79, 3.33, 32.64], [1.5, 2.48, 31.79], [4.08, 14.29, 31.73], [4.15, 1.68, 30.91], [1.55, 15.14, 30.95], [0.42, 3.36, 30.07], [2.86, 0.77, 30.1], [3.89, 14.88, 29.15], [2.0, 2.11, 29.27], [4.59, 2.2, 28.17], [1.48, 14.5, 28.54], [2.79, 3.09, 27.44], [0.71, 0.74, 27.77], [4.69, 15.03, 26.57], [2.26, 1.12, 26.98], [1.75, 9.68, 43.77], [3.83, 12.17, 43.77], [0.37, 10.93, 42.82], [2.79, 13.46, 43.09], [1.52, 12.56, 42.17], [4.06, 9.3, 42.17], [4.11, 11.78, 41.14], [1.47, 10.07, 41.14], [0.37, 13.46, 40.38], [2.79, 10.93, 40.31], [3.63, 9.55, 39.52], [1.95, 12.3, 39.52], [4.37, 12.27, 38.62], [1.21, 9.58, 38.62], [2.79, 13.46, 37.75], [0.37, 10.93, 37.79], [3.9, 10.09, 36.91], [1.68, 11.76, 36.91], [1.68, 9.23, 36.04], [3.9, 12.62, 36.04], [2.79, 10.93, 35.2], [0.37, 13.46, 35.17], [1.21, 12.11, 34.33], [4.37, 9.74, 34.33], [1.95, 9.74, 33.47], [3.63, 12.11, 33.47], [0.37, 10.93, 32.61], [2.79, 13.46, 32.64], [1.5, 12.59, 31.77], [4.06, 9.27, 31.78], [4.09, 11.7, 30.82], [1.49, 10.0, 30.96], [0.42, 13.42, 30.06], [2.8, 10.76, 30.02], [3.52, 9.38, 29.15], [1.81, 11.97, 29.21], [4.45, 12.57, 28.28], [1.1, 9.6, 28.3], [3.08, 13.85, 27.31], [0.82, 11.34, 27.57], [4.6, 10.8, 26.32], [2.05, 12.25, 26.7]], "relaxed_positions_A": [[1.65, 5.25, 6.63], [3.19, 1.44, 6.63], [4.78, 0.48, 7.51], [0.05, 4.28, 7.51], [2.48, 2.33, 7.35], [2.36, 6.13, 7.35], [1.08, 2.35, 7.32], [3.75, 6.15, 7.32], [3.12, 3.27, 8.18], [1.71, 7.07, 8.19], [4.14, 0.77, 9.53], [0.69, 4.57, 9.53], [2.44, 3.56, 10.26], [2.4, 7.36, 10.26], [4.84, 5.47, 10.3], [0.0, 1.67, 10.3], [3.46, 5.47, 10.26], [1.37, 1.68, 10.26], [0.68, 6.36, 11.09], [4.16, 2.56, 11.09], [1.73, 3.89, 12.3], [3.11, 0.09, 12.3], [0.0, 6.66, 13.11], [0.0, 2.86, 13.11], [2.42, 0.96, 13.11], [2.42, 4.76, 13.11], [1.04, 0.96, 13.11], [3.8, 4.76, 13.11], [3.11, 1.84, 13.92], [1.73, 5.64, 13.92], [4.15, 6.97, 15.14], [0.69, 3.17, 15.14], [2.42, 2.15, 15.95], [2.42, 5.95, 15.95], [0.0, 4.05, 15.95], [0.0, 0.25, 15.95], [3.46, 4.05, 15.95], [1.38, 0.25, 15.95], [0.69, 4.93, 16.76], [4.15, 1.13, 16.76], [1.73, 2.45, 17.98], [3.11, 6.25, 17.98], [0.0, 5.23, 18.79], [0.0, 1.43, 18.79], [2.42, 7.13, 18.79], [2.42, 3.33, 18.79], [1.04, 7.13, 18.79], [3.8, 3.33, 18.79], [3.11, 0.41, 19.6], [1.73, 4.21, 19.6], [4.19, 5.5, 20.8], [0.69, 1.72, 20.84], [2.4, 0.75, 21.67], [2.46, 4.53, 21.63], [0.02, 2.61, 21.64], [0.04, 6.4, 21.59], [3.48, 2.61, 21.69], [1.42, 6.41, 21.6], [0.74, 3.48, 22.43], [4.19, 7.28, 22.38], [1.7, 1.15, 23.83], [3.26, 4.86, 23.63], [0.08, 3.83, 24.44], [4.76, 0.01, 24.47], [2.58, 5.76, 24.45], [2.42, 2.0, 24.65], [1.2, 5.66, 24.4], [3.81, 1.96, 24.67], [3.22, 6.71, 25.19], [1.82, 3.01, 25.41], [1.65, 12.84, 6.63], [3.19, 9.04, 6.63], [4.78, 8.08, 7.51], [0.05, 11.88, 7.51], [2.48, 9.93, 7.35], [2.36, 13.73, 7.35], [1.08, 9.95, 7.32], [3.75, 13.75, 7.32], [3.12, 10.87, 8.18], [1.71, 14.67, 8.19], [4.14, 8.37, 9.53], [0.69, 12.17, 9.53], [2.44, 11.16, 10.26], [2.4, 14.96, 10.26], [4.84, 13.07, 10.3], [0.0, 9.27, 10.3], [3.46, 13.07, 10.26], [1.37, 9.27, 10.26], [0.68, 13.96, 11.09], [4.16, 10.16, 11.09], [1.73, 11.48, 12.3], [3.11, 7.68, 12.3], [0.0, 14.26, 13.11], [0.0, 10.46, 13.11], [2.42, 8.56, 13.11], [2.42, 12.36, 13.11], [1.04, 8.56, 13.11], [3.8, 12.36, 13.11], [3.11, 9.44, 13.92], [1.73, 13.24, 13.92], [4.15, 14.57, 15.14], [0.69, 10.77, 15.14], [2.42, 9.75, 15.95], [2.42, 13.54, 15.95], [0.0, 11.64, 15.95], [0.0, 7.85, 15.95], [3.46, 11.64, 15.95], [1.38, 7.85, 15.95], [0.69, 12.52, 16.76], [4.15, 8.72, 16.76], [1.73, 10.05, 17.98], [3.11, 13.85, 17.98], [0.0, 12.83, 18.79], [0.0, 9.03, 18.79], [2.42, 14.73, 18.79], [2.42, 10.93, 18.79], [1.04, 14.73, 18.79], [3.8, 10.93, 18.79], [3.11, 8.01, 19.6], [1.73, 11.81, 19.6], [4.14, 13.15, 20.84], [0.69, 9.33, 20.81], [2.45, 8.33, 21.62], [2.39, 12.11, 21.62], [4.82, 10.21, 21.59], [4.82, 14.03, 21.64], [3.45, 10.24, 21.53], [1.36, 14.05, 21.65], [0.64, 11.1, 22.4], [4.11, 14.91, 22.46], [1.76, 8.64, 23.62], [2.89, 12.21, 23.72], [4.72, 11.35, 24.38], [0.17, 7.51, 24.42], [2.23, 13.17, 24.48], [2.66, 9.11, 24.55], [0.87, 13.28, 24.36], [3.94, 9.35, 24.15], [2.96, 14.08, 25.2], [2.26, 9.29, 25.84], [1.75, 4.62, 43.77], [3.83, 7.11, 43.77], [0.37, 5.86, 42.82], [2.79, 8.4, 43.09], [1.52, 7.49, 42.17], [4.06, 4.23, 42.17], [4.11, 6.72, 41.14], [1.47, 5.01, 41.14], [0.37, 8.4, 40.38], [2.79, 5.86, 40.31], [3.63, 4.49, 39.52], [1.95, 7.24, 39.52], [4.37, 7.21, 38.62], [1.2, 4.51, 38.62], [2.79, 8.4, 37.75], [0.37, 5.86, 37.79], [3.9, 5.03, 36.91], [1.68, 6.7, 36.91], [1.68, 4.17, 36.04], [3.9, 7.56, 36.04], [2.79, 5.86, 35.2], [0.37, 8.4, 35.17], [1.2, 7.05, 34.34], [4.37, 4.68, 34.34], [1.95, 4.68, 33.47], [3.62, 7.05, 33.47], [0.37, 5.86, 32.61], [2.79, 8.4, 32.64], [1.45, 7.55, 31.82], [4.12, 4.18, 31.79], [4.01, 6.73, 30.81], [1.53, 5.0, 30.78], [0.32, 8.45, 30.11], [2.8, 5.86, 29.77], [3.66, 4.35, 29.16], [1.59, 7.14, 29.2], [3.72, 6.67, 28.19], [1.34, 4.54, 28.1], [2.35, 8.21, 27.46], [0.11, 5.63, 27.37], [4.08, 4.4, 26.42], [0.88, 7.04, 26.62], [1.75, 14.75, 43.77], [3.83, 2.05, 43.77], [0.37, 0.8, 42.82], [2.79, 3.33, 43.09], [1.52, 2.43, 42.17], [4.06, 14.36, 42.17], [4.11, 1.65, 41.14], [1.47, 15.14, 41.14], [0.37, 3.33, 40.38], [2.79, 0.8, 40.31], [3.63, 14.62, 39.52], [1.95, 2.17, 39.52], [4.37, 2.14, 38.62], [1.2, 14.64, 38.62], [2.79, 3.33, 37.75], [0.37, 0.8, 37.79], [3.9, 15.16, 36.91], [1.68, 1.64, 36.91], [1.68, 14.3, 36.04], [3.9, 2.5, 36.04], [2.79, 0.8, 35.2], [0.37, 3.33, 35.17], [1.2, 1.98, 34.34], [4.37, 14.81, 34.34], [1.95, 14.81, 33.47], [3.62, 1.98, 33.47], [0.37, 0.8, 32.61], [2.79, 3.33, 32.64], [1.5, 2.47, 31.79], [4.08, 14.29, 31.74], [4.15, 1.68, 30.91], [1.55, 15.13, 30.96], [0.41, 3.36, 30.07], [2.85, 0.77, 30.11], [3.88, 14.87, 29.16], [2.0, 2.11, 29.26], [4.59, 2.2, 28.17], [1.48, 14.51, 28.54], [2.8, 3.08, 27.43], [0.72, 0.75, 27.76], [4.69, 15.02, 26.57], [2.27, 1.11, 26.97], [1.75, 9.68, 43.77], [3.83, 12.18, 43.77], [0.37, 10.93, 42.82], [2.79, 13.46, 43.09], [1.52, 12.56, 42.17], [4.06, 9.3, 42.17], [4.11, 11.78, 41.14], [1.47, 10.07, 41.14], [0.37, 13.46, 40.38], [2.79, 10.93, 40.31], [3.63, 9.55, 39.52], [1.95, 12.3, 39.52], [4.37, 12.27, 38.62], [1.2, 9.58, 38.62], [2.79, 13.46, 37.75], [0.37, 10.93, 37.79], [3.9, 10.09, 36.91], [1.68, 11.77, 36.91], [1.68, 9.23, 36.04], [3.9, 12.63, 36.04], [2.79, 10.93, 35.2], [0.37, 13.46, 35.17], [1.2, 12.11, 34.34], [4.37, 9.74, 34.34], [1.95, 9.74, 33.47], [3.62, 12.11, 33.47], [0.37, 10.93, 32.61], [2.79, 13.46, 32.64], [1.5, 12.59, 31.77], [4.06, 9.27, 31.78], [4.09, 11.7, 30.82], [1.49, 10.0, 30.96], [0.41, 13.42, 30.06], [2.8, 10.76, 30.02], [3.51, 9.38, 29.15], [1.81, 11.98, 29.21], [4.44, 12.57, 28.27], [1.1, 9.59, 28.3], [3.07, 13.86, 27.31], [0.81, 11.35, 27.56], [4.61, 10.8, 26.3], [2.05, 12.27, 26.7]], "largest_force_eV_per_A": 0.03}, "notes_on_the_results": {"warnings": ["In the slab of HfGeO₄, the elements' potentials have shifted from the bulk's by amounts that differ by 0.32 eV, and their mean places its edges.", "The joined cell has rearranged, moving an atom of O in InBO₃ by 1.3 Å, and another search could end elsewhere."]}, "run_times": ["structure search with the learned potential PET-MAD and D3 (266 atoms): 869 s on 16 vCPUs (Intel Xeon).", "r²SCAN+rVV10 potentials and edges of a bulk crystal in our DFT code, 2 runs (10 to 12 atoms): 6 to 7 s each on 16 vCPUs (AMD EPYC, Intel Xeon).", "HSE06 band edges of a bulk crystal in our DFT code, 2 runs (10 to 12 atoms): 9 to 11 s each on 16 vCPUs (AMD EPYC, Intel Xeon).", "r²SCAN+rVV10 relaxation of a slab in our DFT code, 3 runs (126 to 266 atoms): 143 to 854 s each on 16 vCPUs (Intel Xeon).", "r²SCAN+rVV10 single point of a slab in our DFT code (266 atoms): 187 s on 60 vCPUs (Intel Xeon).", "r²SCAN+rVV10 single point of a slab in our DFT code, 2 runs (126 to 140 atoms): 111 to 135 s each on 16 vCPUs (Intel Xeon)."]}